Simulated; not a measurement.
{"material": "P6₃/mmc Ti₂AlC(0001) on P6₃/mmc BN(0001)", "family": "metals on semiconductors and insulators", "design": {"substrate": "BN", "film": "Ti2AlC", "fit": 1}, "method": "One abrupt interface between two stoichiometric slabs in vacuum, at 0 K, with the film strained to the substrate. Indices are on the axes of each space group's standard setting. Each crystal was relaxed beforehand in r²SCAN+rVV10 in VASP. The learned potential PET-MAD ranked its faces and endings, and with D3 chose the arrangement, and but for magnetic metals and some other magnets set the film's thinning and inner displacements and each slab's far face, which DFT holds as they are. r²SCAN+rVV10 in our DFT code (PAW, 480 eV, dipole correction) relaxed up to 6 Å on each side of the interface, and the same atoms of each slab alone, for up to three pairs of endings. The values are those of the pair with the highest work of separation less the cost of its two cuts, which is the potential's less what the bare slabs gain in DFT. Band edges are those of the unstrained bulk crystals in HSE06, plus any spin–orbit shift from r²SCAN in VASP, lined up by the atoms' potentials in each slab's middle, and followed to the interface along any field there.", "check_against_measurements": {"summary": "The barriers were compared with published measurements on 249 pairs, whatever face was measured and with a pair's two barriers related by its measured gap, and were 0.45 eV off for electrons and 0.53 for holes (root mean square), with the largest misses on wide gaps. Their differences between two substrates under one metal beat predicting none, though for electrons only narrowly without the gaps of over 5 eV, but those between two metals on one substrate didn't: they were 0.44 eV off against 0.38, though 70% of those measured at 0.2 eV or more had the right sign. The works were compared with those of 62 pairs, mostly from liquid drops on ceramics or glass and then raised by 28% (the median by which the solid metals' calculated surface energies exceed their liquids' measured surface tensions), and were 0.76 J/m² too high on average, most of all on nitrides, SiC and diamond, and their differences were worse than predicting none (1.04 against 0.54 J/m²). The dipole is unchecked. Where two metals' barriers were calculated to differ by 0.65 eV or more, the measured difference was typically a third of that, so a ranking of metals is the calculation's, and may not hold in real contacts. The 25 electron barriers that were calculated at 0.6 eV or less, with 1.5 eV or more for holes, were 0.5 eV too low on average. About a fifth of the library was added after this comparison: most of its magnets, ordered alloys and semimetals, every crystal of over 24 atoms, and those with Pr, Nd or a noble gas. Eleven electron barriers with those metals, seven of them Cr's, were then 0.77 eV off, or 0.43 without Cr on BN, which was 2.2 eV too low. Three more were stopped unfinished.", "properties": {"electron barrier": {"bar": "missed, with an error in a change of substrate of 0.63 eV, against a bar of 0.40 and 1.31 for predicting no change", "least_change_taken_as_resolved": "0.65 eV"}, "hole barrier": {"bar": "missed, with an error in a change of substrate of 0.80 eV, against a bar of 0.40 and 1.71 for predicting no change", "least_change_taken_as_resolved": "0.8 eV"}}, "failed": {"a barrier's change between two metals on one substrate": "an error of 0.44 eV, against a bar of 0.40 and 0.38 for predicting no change", "work of separation": "an error in a change of 1.04 J/m², against a bar of 0.45 and 0.54 for predicting no change"}}, "known_limit": "Against measurements of liquid metals on crystals with a gap, this method's works of separation did worse than predicting no change. They are those of ideal, clean faces, and can be many times the measured ones, above all on diamond, SiC and nitrides.", "warnings": ["Nothing tests how far the two crystals would react in time, or whether this interface could be grown. Other faces, endings or oxygen contents can give very different values."], "substrate": {"formula": "BN", "space_group": "P6_3/mmc", "lattice_lengths_A": [2.502, 2.502, 6.471], "face": "(0001)", "cells_in_the_ending": 1, "outer_planes_before_relaxing": "BN, BN at 3.2 Å", "on_the_relaxed_bare_face": "each element's outermost atom lies at a depth of 0.0 Å for N and 0.0 Å for B", "hse06_gap_eV": 5.52, "r2scan_rvv10_gap_without_spin_orbit_coupling_eV": 4.72, "spin_orbit_coupling_included": false, "bare_ionisation_energy_eV": 6.64, "bare_electron_affinity_eV": 1.13}, "film": {"formula": "Ti2AlC", "space_group": "P6_3/mmc", "lattice_lengths_A": [3.052, 3.052, 13.682], "face": "(0001)", "cells_in_the_ending": 1, "outer_planes_before_relaxing": "Ti, C at 1.1 Å, Ti at 2.3 Å", "on_the_relaxed_bare_face": "each element's outermost atom lies at a depth of 0.0 Å for Ti, 1.1 Å for C and 4.6 Å for Al", "note": "The lattice lengths are the unstrained crystal's, and the bare levels the strained film's.", "bare_work_function_eV": 4.8}, "fit": "9 cells of Ti₂AlC(0001) on 13 of BN(0001), with [2-1-10] along [7-5-20], in 70.5 Å² and 228 atoms; the film is strained by −1.5% and −1.5% in the plane and +0.8% along its normal", "values": {"electron_barrier_eV": 1.87, "hole_barrier_eV": 3.65, "work_of_separation_J_per_m2": 1.15, "shortest_distance_across_A": 2.19, "interface_dipole_eV": 1.81}, "standard_errors": {}, "definitions": {"electron_barrier_eV": "The substrate's conduction edge less the Fermi level.", "hole_barrier_eV": "The Fermi level less the substrate's valence edge.", "work_of_separation_J_per_m2": "The energy to part the interface into two relaxed slabs, with the film still strained.", "shortest_distance_across_A": "The shortest distance between an atom of the substrate and one of the film.", "interface_dipole_eV": "How far joining raises the film's levels against the substrate's, from where a common vacuum level puts them."}, "search": ["the learned potential PET-MAD, with D3's dispersion, relaxed 32 placings of 2 pairs of endings, and has a work of separation of 1.18 J/m² for this one", "BN ends, before relaxing and in one cell of its face, in BN, BN at 3.2 Å", "Ti₂AlC ends, before relaxing and in one cell of its face, in Ti, C at 1.1 Å, Ti at 2.3 Å"], "other_endings": ["in the same DFT with Ti₂AlC ending in Al, Ti at 2.3 Å, which ranks 0.84 J/m² behind: electron barrier 2.63 eV, hole barrier 2.89 eV, dipole +0.48 eV and work of separation 0.32 J/m², with a bare work function of 4.23 eV for Ti₂AlC and Al–N nearest across (its joined cell's furthest atom, of N, moved 0.16 Å)"], "bonding": "shortest distance across 2.19 Å (Ti–N, the film's atom first); contacts within 1.17 times their covalent radii and 0.7 Å of both atoms' shortest: Ti–N 22.7 per nm² at 2.19–2.70 Å, Ti–B 31.2 per nm² at 2.40–2.85 Å", "structure": {"cell_A": [[-2.502, 8.668, 0.0], [-6.256, -6.501, 0.0], [0.0, 0.0, 43.2]], "symbols": "B N B N B N B N B N B N B N B N B N B N B N B N B N B N B N B N B N B N B N B N B N B N B N B N B N B N B N B N B N B N B N B N B N B N B N B N B N B N B N B N B N B N B N B N B N B N B N B N B N B N B N B N B N B N B N B N B N B N B N B N B N B N B N B N B N B N B N B N B N B N B N B N B N B N B N B N B N B N Al Ti C Ti Al Ti C Ti Al Ti C Ti Al Ti C Ti Al Ti C Ti Al Ti C Ti Al Ti C Ti Al Ti C Ti Al Ti C Ti Al Ti C Ti Al Ti C Ti Al Ti C Ti Al Ti C Ti Al Ti C Ti Al Ti C Ti Al Ti C Ti Al Ti C Ti Al Ti C Ti", "substrate_atoms": 156, "positions_from_the_learned_potential_A": [[-4.99, -2.89, 6.53], [-3.74, -3.61, 6.53], [-3.76, -3.62, 9.85], [-5.01, -2.9, 9.85], [-5.0, -2.89, 13.22], [-3.75, -3.61, 13.22], [-3.75, -3.61, 16.46], [-5.0, -2.89, 16.46], [-4.99, -2.88, 19.79], [-3.74, -3.61, 19.79], [-3.78, -3.61, 22.91], [-5.04, -2.9, 23.01], [-6.24, -0.72, 6.53], [-4.99, -1.44, 6.53], [-5.01, -1.45, 9.85], [-6.27, -0.73, 9.85], [-6.26, -0.72, 13.22], [-5.0, -1.44, 13.22], [-5.0, -1.44, 16.46], [-6.26, -0.72, 16.46], [-6.24, -0.72, 19.79], [-4.99, -1.44, 19.8], [-5.02, -1.42, 23.33], [-6.27, -0.67, 23.0], [-7.49, 1.44, 6.53], [-6.24, 0.72, 6.53], [-6.27, 0.71, 9.85], [-7.52, 1.44, 9.85], [-7.51, 1.44, 13.22], [-6.26, 0.72, 13.22], [-6.26, 0.72, 16.46], [-7.51, 1.44, 16.46], [-7.49, 1.45, 19.77], [-6.24, 0.73, 19.79], [-6.23, 0.74, 22.9], [-7.49, 1.45, 22.8], [-3.74, -0.72, 6.53], [-2.49, -1.44, 6.53], [-2.51, -1.45, 9.85], [-3.76, -0.73, 9.85], [-3.75, -0.72, 13.22], [-2.5, -1.44, 13.22], [-2.5, -1.44, 16.46], [-3.75, -0.72, 16.46], [-3.74, -0.72, 19.8], [-2.49, -1.44, 19.8], [-2.51, -1.48, 23.33], [-3.75, -0.73, 23.16], [-4.99, 1.44, 6.53], [-3.74, 0.72, 6.53], [-3.76, 0.71, 9.85], [-5.01, 1.44, 9.85], [-5.0, 1.44, 13.22], [-3.75, 0.72, 13.22], [-3.75, 0.72, 16.46], [-5.0, 1.44, 16.46], [-4.99, 1.45, 19.79], [-3.74, 0.73, 19.8], [-3.72, 0.72, 23.33], [-4.98, 1.47, 23.01], [-6.24, 3.61, 6.53], [-4.99, 2.89, 6.53], [-5.01, 2.88, 9.85], [-6.27, 3.6, 9.85], [-6.26, 3.61, 13.22], [-5.0, 2.89, 13.22], [-5.0, 2.89, 16.46], [-6.26, 3.61, 16.46], [-6.24, 3.62, 19.77], [-4.99, 2.9, 19.79], [-5.01, 2.89, 22.95], [-6.28, 3.61, 22.81], [-2.49, 1.44, 6.53], [-1.23, 0.72, 6.53], [-1.26, 0.71, 9.85], [-2.51, 1.44, 9.85], [-2.5, 1.44, 13.22], [-1.25, 0.72, 13.22], [-1.25, 0.72, 16.46], [-2.5, 1.44, 16.46], [-2.49, 1.45, 19.79], [-1.24, 0.73, 19.79], [-1.24, 0.68, 22.9], [-2.45, 1.42, 23.0], [-3.74, 3.61, 6.53], [-2.49, 2.89, 6.53], [-2.51, 2.88, 9.85], [-3.76, 3.6, 9.85], [-3.75, 3.61, 13.22], [-2.5, 2.89, 13.22], [-2.5, 2.89, 16.46], [-3.75, 3.61, 16.46], [-3.74, 3.62, 19.79], [-2.49, 2.9, 19.8], [-2.49, 2.85, 23.17], [-3.75, 3.6, 23.15], [-4.99, 5.78, 6.53], [-3.74, 5.06, 6.53], [-3.76, 5.05, 9.85], [-5.01, 5.77, 9.85], [-5.0, 5.78, 13.22], [-3.75, 5.06, 13.22], [-3.75, 5.06, 16.46], [-5.0, 5.78, 16.46], [-4.99, 5.79, 19.79], [-3.74, 5.06, 19.8], [-3.78, 5.06, 23.18], [-5.04, 5.73, 23.01], [-6.24, -5.06, 6.53], [-7.49, 2.89, 6.53], [-7.52, 2.88, 9.85], [-6.27, -5.07, 9.85], [-6.26, -5.06, 13.22], [-7.51, 2.89, 13.22], [-7.51, 2.89, 16.46], [-6.26, -5.06, 16.46], [-6.25, -5.05, 19.77], [-7.5, 2.9, 19.78], [-7.5, 2.88, 22.68], [-6.25, -5.08, 22.8], [-1.23, 3.61, 6.53], [-6.24, -3.61, 6.53], [-6.27, -3.62, 9.85], [-1.26, 3.6, 9.85], [-1.25, 3.61, 13.22], [-6.26, -3.61, 13.22], [-6.26, -3.61, 16.46], [-1.25, 3.61, 16.46], [-1.24, 3.62, 19.79], [-6.25, -3.61, 19.79], [-6.26, -3.63, 22.94], [-1.24, 3.61, 23.14], [-2.49, 5.78, 6.53], [-7.49, -1.44, 6.53], [-7.52, -1.45, 9.85], [-2.51, 5.77, 9.85], [-2.5, 5.78, 13.22], [-7.51, -1.44, 13.22], [-7.51, -1.44, 16.46], [-2.5, 5.78, 16.46], [-2.49, 5.78, 19.79], [-7.5, -1.44, 19.8], [-7.48, -1.43, 23.17], [-2.51, 5.78, 23.14], [-1.23, -0.72, 6.53], [-2.49, 7.22, 6.53], [-2.51, 7.21, 9.85], [-1.26, -0.73, 9.85], [-1.25, -0.72, 13.22], [-2.5, 7.22, 13.22], [-2.5, 7.22, 16.46], [-1.25, -0.72, 16.46], [-1.24, -0.72, 19.78], [-2.49, 7.23, 19.79], [-2.49, 7.22, 22.93], [-1.23, -0.76, 23.0], [-4.15, -2.42, 36.67], [-5.4, 5.05, 34.42], [-4.57, -4.1, 33.25], [-4.15, -2.42, 32.09], [-5.41, 5.05, 29.83], [-4.15, -2.44, 27.59], [-4.56, -4.1, 26.31], [-5.34, 5.13, 25.26], [-4.98, 0.47, 36.67], [-3.74, -0.73, 34.42], [-5.4, -1.21, 33.25], [-4.99, 0.47, 32.09], [-3.74, -0.73, 29.83], [-5.01, 0.48, 27.59], [-5.41, -1.24, 26.5], [-3.74, -0.73, 25.35], [-5.82, 3.36, 36.67], [-4.57, 2.16, 34.42], [-6.24, 1.68, 33.25], [-5.82, 3.36, 32.09], [-4.57, 2.16, 29.83], [-5.83, 3.35, 27.52], [-6.25, 1.66, 26.3], [-4.53, 2.11, 25.24], [-2.06, -0.25, 36.67], [-3.32, 7.21, 34.42], [-2.49, -1.94, 33.25], [-2.07, -0.25, 32.09], [-3.32, 7.21, 29.83], [-2.05, -0.23, 27.59], [-2.47, -1.93, 26.5], [-3.39, 7.21, 25.23], [-2.9, 2.64, 36.67], [-1.65, 1.44, 34.42], [-3.32, 0.95, 33.25], [-2.9, 2.64, 32.09], [-1.65, 1.44, 29.83], [-2.9, 2.66, 27.58], [-3.34, 0.97, 26.49], [-1.76, 1.45, 25.25], [-3.73, 5.53, 36.67], [-2.49, 4.33, 34.42], [-4.15, 3.84, 33.25], [-3.74, 5.53, 32.09], [-2.49, 4.32, 29.83], [-3.72, 5.52, 27.58], [-4.15, 3.84, 26.38], [-2.49, 4.33, 25.21], [-6.23, -4.58, 36.67], [-7.49, 2.88, 34.42], [-0.4, 0.23, 33.25], [-6.24, -4.58, 32.09], [-7.49, 2.88, 29.83], [-6.23, -4.58, 27.52], [-0.41, 0.25, 26.3], [-7.49, 2.89, 25.21], [-7.07, -1.69, 36.67], [-5.82, -2.9, 34.42], [-1.23, 3.12, 33.25], [-7.07, -1.69, 32.09], [-5.82, -2.9, 29.83], [-7.09, -1.7, 27.58], [-1.24, 3.13, 26.37], [-5.8, -2.84, 25.24], [-7.9, 1.2, 36.67], [-6.66, -0.01, 34.42], [-2.07, 6.01, 33.25], [-7.91, 1.2, 32.09], [-6.66, -0.01, 29.83], [-7.91, 1.2, 27.52], [-2.07, 6.01, 26.37], [-6.62, -0.11, 25.25]], "relaxed_positions_A": [[-4.99, -2.89, 6.53], [-3.74, -3.61, 6.53], [-3.76, -3.62, 9.85], [-5.01, -2.9, 9.85], [-5.0, -2.89, 13.22], [-3.75, -3.61, 13.22], [-3.75, -3.61, 16.46], [-5.0, -2.89, 16.46], [-5.0, -2.89, 19.73], [-3.75, -3.61, 19.72], [-3.78, -3.61, 22.84], [-5.04, -2.89, 22.92], [-6.24, -0.72, 6.53], [-4.99, -1.44, 6.53], [-5.01, -1.45, 9.85], [-6.27, -0.73, 9.85], [-6.26, -0.72, 13.22], [-5.0, -1.44, 13.22], [-5.0, -1.44, 16.46], [-6.26, -0.72, 16.46], [-6.25, -0.72, 19.74], [-5.0, -1.44, 19.74], [-5.01, -1.43, 23.23], [-6.25, -0.66, 22.95], [-7.49, 1.44, 6.53], [-6.24, 0.72, 6.53], [-6.27, 0.71, 9.85], [-7.52, 1.44, 9.85], [-7.51, 1.44, 13.22], [-6.26, 0.72, 13.22], [-6.26, 0.72, 16.46], [-7.51, 1.44, 16.46], [-7.5, 1.44, 19.7], [-6.25, 0.72, 19.72], [-6.21, 0.75, 22.85], [-7.48, 1.46, 22.82], [-3.74, -0.72, 6.53], [-2.49, -1.44, 6.53], [-2.51, -1.45, 9.85], [-3.76, -0.73, 9.85], [-3.75, -0.72, 13.22], [-2.5, -1.44, 13.22], [-2.5, -1.44, 16.46], [-3.75, -0.72, 16.46], [-3.75, -0.72, 19.75], [-2.5, -1.44, 19.74], [-2.5, -1.48, 23.24], [-3.74, -0.73, 23.06], [-4.99, 1.44, 6.53], [-3.74, 0.72, 6.53], [-3.76, 0.71, 9.85], [-5.01, 1.44, 9.85], [-5.0, 1.44, 13.22], [-3.75, 0.72, 13.22], [-3.75, 0.72, 16.46], [-5.0, 1.44, 16.46], [-5.0, 1.44, 19.73], [-3.75, 0.72, 19.74], [-3.71, 0.72, 23.24], [-4.96, 1.48, 22.92], [-6.24, 3.61, 6.53], [-4.99, 2.89, 6.53], [-5.01, 2.88, 9.85], [-6.27, 3.6, 9.85], [-6.26, 3.61, 13.22], [-5.0, 2.89, 13.22], [-5.0, 2.89, 16.46], [-6.26, 3.61, 16.46], [-6.25, 3.61, 19.7], [-5.0, 2.89, 19.72], [-4.99, 2.9, 22.88], [-6.27, 3.61, 22.81], [-2.49, 1.44, 6.53], [-1.23, 0.72, 6.53], [-1.26, 0.71, 9.85], [-2.51, 1.44, 9.85], [-2.5, 1.44, 13.22], [-1.25, 0.72, 13.22], [-1.25, 0.72, 16.46], [-2.5, 1.44, 16.46], [-2.5, 1.44, 19.74], [-1.25, 0.72, 19.72], [-1.23, 0.67, 22.85], [-2.43, 1.41, 22.95], [-3.74, 3.61, 6.53], [-2.49, 2.89, 6.53], [-2.51, 2.88, 9.85], [-3.76, 3.6, 9.85], [-3.75, 3.61, 13.22], [-2.5, 2.89, 13.22], [-2.5, 2.89, 16.46], [-3.75, 3.61, 16.46], [-3.75, 3.61, 19.74], [-2.5, 2.89, 19.75], [-2.48, 2.84, 23.19], [-3.74, 3.6, 23.07], [-4.99, 5.78, 6.53], [-3.74, 5.06, 6.53], [-3.76, 5.05, 9.85], [-5.01, 5.77, 9.85], [-5.0, 5.78, 13.22], [-3.75, 5.06, 13.22], [-3.75, 5.06, 16.46], [-5.0, 5.78, 16.46], [-5.0, 5.78, 19.74], [-3.75, 5.06, 19.75], [-3.78, 5.06, 23.15], [-5.05, 5.73, 22.94], [-6.24, -5.06, 6.53], [-7.49, 2.89, 6.53], [-7.52, 2.88, 9.85], [-6.27, -5.07, 9.85], [-6.26, -5.06, 13.22], [-7.51, 2.89, 13.22], [-7.51, 2.89, 16.46], [-6.26, -5.06, 16.46], [-6.26, -5.06, 19.7], [-7.51, 2.89, 19.68], [-7.5, 2.88, 22.67], [-6.23, -5.09, 22.82], [-1.23, 3.61, 6.53], [-6.24, -3.61, 6.53], [-6.27, -3.62, 9.85], [-1.26, 3.6, 9.85], [-1.25, 3.61, 13.22], [-6.26, -3.61, 13.22], [-6.26, -3.61, 16.46], [-1.25, 3.61, 16.46], [-1.25, 3.61, 19.74], [-6.25, -3.61, 19.73], [-6.26, -3.63, 22.88], [-1.23, 3.61, 23.08], [-2.49, 5.78, 6.53], [-7.49, -1.44, 6.53], [-7.52, -1.45, 9.85], [-2.51, 5.77, 9.85], [-2.5, 5.78, 13.22], [-7.51, -1.44, 13.22], [-7.51, -1.44, 16.46], [-2.5, 5.78, 16.46], [-2.5, 5.78, 19.74], [-7.5, -1.44, 19.75], [-7.47, -1.43, 23.17], [-2.5, 5.78, 23.07], [-1.23, -0.72, 6.53], [-2.49, 7.22, 6.53], [-2.51, 7.21, 9.85], [-1.26, -0.73, 9.85], [-1.25, -0.72, 13.22], [-2.5, 7.22, 13.22], [-2.5, 7.22, 16.46], [-1.25, -0.72, 16.46], [-1.25, -0.72, 19.73], [-2.5, 7.22, 19.72], [-2.48, 7.21, 22.88], [-1.22, -0.78, 22.92], [-4.16, -2.41, 36.63], [-5.41, 5.05, 34.38], [-4.58, -4.1, 33.2], [-4.16, -2.41, 32.05], [-5.41, 5.05, 29.79], [-4.16, -2.44, 27.54], [-4.56, -4.1, 26.25], [-5.35, 5.15, 25.18], [-4.99, 0.48, 36.63], [-3.74, -0.73, 34.38], [-5.41, -1.21, 33.2], [-5.0, 0.48, 32.05], [-3.75, -0.73, 29.79], [-5.02, 0.49, 27.54], [-5.41, -1.22, 26.44], [-3.74, -0.73, 25.25], [-5.82, 3.37, 36.63], [-4.58, 2.16, 34.38], [-6.25, 1.68, 33.2], [-5.83, 3.36, 32.05], [-4.58, 2.16, 29.79], [-5.84, 3.36, 27.45], [-6.25, 1.67, 26.26], [-4.53, 2.09, 25.17], [-2.07, -0.25, 36.63], [-3.33, 7.22, 34.38], [-2.49, -1.93, 33.2], [-2.08, -0.25, 32.05], [-3.33, 7.22, 29.79], [-2.05, -0.23, 27.54], [-2.48, -1.92, 26.44], [-3.41, 7.21, 25.17], [-2.91, 2.64, 36.63], [-1.66, 1.44, 34.38], [-3.33, 0.96, 33.2], [-2.91, 2.64, 32.05], [-1.66, 1.44, 29.79], [-2.92, 2.66, 27.53], [-3.34, 0.96, 26.44], [-1.78, 1.44, 25.19], [-3.74, 5.53, 36.63], [-2.49, 4.33, 34.38], [-4.16, 3.85, 33.2], [-3.74, 5.53, 32.05], [-2.5, 4.33, 29.79], [-3.72, 5.53, 27.52], [-4.17, 3.85, 26.31], [-2.49, 4.32, 25.17], [-6.24, -4.58, 36.63], [-7.5, 2.88, 34.38], [-0.41, 0.23, 33.2], [-6.25, -4.58, 32.05], [-7.5, 2.88, 29.79], [-6.24, -4.59, 27.46], [-0.42, 0.25, 26.26], [-7.5, 2.89, 25.08], [-7.08, -1.69, 36.63], [-5.83, -2.9, 34.38], [-1.24, 3.12, 33.2], [-7.08, -1.69, 32.05], [-5.83, -2.9, 29.79], [-7.1, -1.71, 27.52], [-1.25, 3.11, 26.31], [-5.8, -2.82, 25.18], [-7.91, 1.2, 36.63], [-6.66, -0.01, 34.38], [-2.08, 6.01, 33.2], [-7.92, 1.2, 32.05], [-6.67, -0.01, 29.79], [-7.92, 1.21, 27.46], [-2.07, 6.02, 26.31], [-6.61, -0.1, 25.19]], "largest_force_eV_per_A": 0.079}, "run_times": ["structure search with the learned potential PET-MAD and D3 (228 atoms): 787 s on 16 vCPUs (AMD EPYC).", "r²SCAN+rVV10 potentials and edges of a bulk crystal in our DFT code (4 atoms): 3 s on 16 vCPUs (AMD EPYC).", "HSE06 band edges of a bulk crystal in our DFT code (4 atoms): 4 s on 16 vCPUs (AMD EPYC).", "r²SCAN+rVV10 relaxation of a slab in our DFT code, 5 runs (72 to 228 atoms): 48 to 374 s each on 16 vCPUs (AMD EPYC).", "r²SCAN+rVV10 single point of a slab in our DFT code, 5 runs (72 to 228 atoms): 50 to 348 s each on 16 vCPUs (AMD EPYC, Intel Xeon)."]}